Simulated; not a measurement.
{"formula": "Zr6Ge2B", "space_group": "P-62m", "property": "orbital make-up of the electronic states", "method": {"name": "r²SCAN, with Löwdin's projections of the states", "program": "our DFT code", "known_error": "In our tests on 61 crystals, our DFT code and VASP agreed within 0.05 eV on a centre and 1 point on a share nine times in ten, but another choice of orbitals often changes a share by 10 to 60% of itself, and typically moves a centre by 0.1 eV, or by 0.3 for an early metal's d and 0.7 for a metal's p."}, "notes": ["Our DFT code projects the states on free atoms' orbitals, made orthogonal by Löwdin's method, and our own script averages over energy, so counts and shares are approximate.", "A shell's centre is the mean energy of the middle 80% of its filled states, over all its element's atoms, and its marks are the means around their 10% and 90% points. Its count includes its share of the bonds, so a formally empty shell has one too.", "Energies are from the Fermi level, and states are counted down to −17 eV. A shell may have gaps between its marks, so its centre is a mean and needn't be a level. Weight in a distant band can pull a mark far out, and the centre too.", "Densities of states are of both spins, and are converged to about 5%, except beside narrow peaks and in dips. Those at the Fermi level are averaged over about 0.1 eV, so beside a steep edge they take in its tail.", "The rest of the states lies in shells that aren't named, such as most elements' outer s, or in no orbital, as between the atoms. Most metals' empty p shells aren't projected on, so their neighbours' counts and shares take in part of that weight."], "values": {"filled_shells": {"Zr 4d": {"electrons_per_atom": 3.0, "centre_eV": -1.45, "lower_mark_eV": -4.6, "upper_mark_eV": -0.2}, "Ge 4s": {"electrons_per_atom": 1.3, "centre_eV": -8.63, "lower_mark_eV": -9.3, "upper_mark_eV": -6.5}, "Ge 4p": {"electrons_per_atom": 3.1, "centre_eV": -2.51, "lower_mark_eV": -4.0, "upper_mark_eV": -0.9}, "B 2p": {"electrons_per_atom": 2.6, "centre_eV": -2.0, "lower_mark_eV": -3.5, "upper_mark_eV": -0.7}}, "states_at_the_fermi_level_per_eV_per_atom": 0.69, "mean_states_per_eV_per_atom_in_ranges_from_the_fermi_level": {"−1.5 to 0 eV": 0.92, "−0.3 to 0 eV": 1.07, "0 to 0.3 eV": 0.43, "0 to 1.5 eV": 0.59}, "shares_at_the_fermi_level_percent": {"Zr 4d": 83, "Ge 4p": 5, "B 2p": 3, "the rest": 9}, "states_at_the_fermi_level_per_eV_per_atom_of_its_element": {"Zr 4d": 0.86, "Ge 4s": 0.009, "Ge 4p": 0.14, "B 2p": 0.21}}, "structure": {"cell": {"a": 7.384, "c": 3.638}, "sites": [["Zr", "3f", 0.2382, 0, 0], ["Zr", "3g", 0.5956, 0, 0.5], ["Ge", "2c", "1/3", "2/3", 0], ["B", "1b", 0, 0, 0.5]], "relaxed_in": "r²SCAN", "starting_structure": "a guess, made by putting other elements into another crystal's structure, and relaxing or resizing it with learned potentials"}, "ground_state": {"method": "r²SCAN", "program": "our DFT code", "energy_above_hull_meV_per_atom": 39, "magnetic_order": "none"}, "notes_on_the_results": {"notes": ["Within 1.5 eV of the Fermi level the density of states, per eV and atom and averaged over about 0.1 eV, is highest (1.60) at −0.40 eV. It stays above half of that from −0.97 to −0.03 eV. Within 1.5 eV of the Fermi level it is lowest (0.23) at −1.30 eV."]}, "run_times": {"this_property": ["Our DFT code, r²SCAN single point with density of states (9 atoms, 360 k-points, 2,178-point k-mesh for the density of states): 26 s on 16 vCPUs (AMD EPYC)."]}}